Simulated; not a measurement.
{"material": "P-6m2 WN(0001) on I-42d CuPN₂(110)", "family": "metals on semiconductors and insulators", "design": {"substrate": "CuPN2", "film": "WN", "fit": 1}, "method": "One abrupt interface between two stoichiometric slabs in vacuum, at 0 K, with the film strained to the substrate. Indices are on the axes of each space group's standard setting. Each crystal was relaxed beforehand in r²SCAN+rVV10 in VASP. The learned potential PET-MAD ranked its faces and endings, and with D3 chose the arrangement, and but for magnetic metals and some other magnets set the film's thinning and inner displacements and each slab's far face, which DFT holds as they are. r²SCAN+rVV10 in our DFT code (PAW, 480 eV, dipole correction) relaxed up to 6 Å on each side of the interface, and the same atoms of each slab alone, for up to three pairs of endings. The values are those of the pair with the highest work of separation less the cost of its two cuts, which is the potential's less what the bare slabs gain in DFT. Band edges are those of the unstrained bulk crystals in HSE06, plus any spin–orbit shift from r²SCAN in VASP, lined up by the atoms' potentials in each slab's middle, and followed to the interface along any field there.", "check_against_measurements": {"summary": "The barriers were compared with published measurements on 249 pairs, whatever face was measured and with a pair's two barriers related by its measured gap, and were 0.45 eV off for electrons and 0.53 for holes (root mean square), with the largest misses on wide gaps. Their differences between two substrates under one metal beat predicting none, though for electrons only narrowly without the gaps of over 5 eV, but those between two metals on one substrate didn't: they were 0.44 eV off against 0.38, though 70% of those measured at 0.2 eV or more had the right sign. The works were compared with those of 62 pairs, mostly from liquid drops on ceramics or glass and then raised by 28% (the median by which the solid metals' calculated surface energies exceed their liquids' measured surface tensions), and were 0.76 J/m² too high on average, most of all on nitrides, SiC and diamond, and their differences were worse than predicting none (1.04 against 0.54 J/m²). The dipole is unchecked. Where two metals' barriers were calculated to differ by 0.65 eV or more, the measured difference was typically a third of that, so a ranking of metals is the calculation's, and may not hold in real contacts. The 25 electron barriers that were calculated at 0.6 eV or less, with 1.5 eV or more for holes, were 0.5 eV too low on average. About a fifth of the library was added after this comparison: most of its magnets, ordered alloys and semimetals, every crystal of over 24 atoms, and those with Pr, Nd or a noble gas. Eleven electron barriers with those metals, seven of them Cr's, were then 0.77 eV off, or 0.43 without Cr on BN, which was 2.2 eV too low. Three more were stopped unfinished.", "properties": {"electron barrier": {"bar": "missed, with an error in a change of substrate of 0.63 eV, against a bar of 0.40 and 1.31 for predicting no change", "least_change_taken_as_resolved": "0.65 eV"}, "hole barrier": {"bar": "missed, with an error in a change of substrate of 0.80 eV, against a bar of 0.40 and 1.71 for predicting no change", "least_change_taken_as_resolved": "0.8 eV"}}, "failed": {"a barrier's change between two metals on one substrate": "an error of 0.44 eV, against a bar of 0.40 and 0.38 for predicting no change", "work of separation": "an error in a change of 1.04 J/m², against a bar of 0.45 and 0.54 for predicting no change"}}, "known_limit": "Against measurements of liquid metals on crystals with a gap, this method's works of separation did worse than predicting no change. They are those of ideal, clean faces, and can be many times the measured ones, above all on diamond, SiC and nitrides. Our DFT code often warns that a k-mesh, which is shifted off Γ, lacks the crystal's symmetry. For 107 bulk crystals with that warning, the HSE06 gaps were within 0.1 eV of VASP's. Its effect on the slabs is untested.", "warnings": ["Nothing tests how far the two crystals would react in time, or whether this interface could be grown. Other faces, endings or oxygen contents can give very different values."], "caution": "Some of these results are doubtful; see the notes after them.", "substrate": {"formula": "CuPN2", "space_group": "I-42d", "lattice_lengths_A": [4.45, 4.45, 7.667], "face": "(110)", "cells_in_the_ending": 1, "outer_planes_before_relaxing": "CuPN, N at 0.5 Å, CuPN at 1.8 Å, N at 2.1 Å", "on_the_relaxed_bare_face": "each element's outermost atom lies at a depth of 0.0 Å for N, 0.2 Å for Cu and 0.9 Å for P", "hse06_gap_eV": 3.29, "r2scan_rvv10_gap_without_spin_orbit_coupling_eV": 2.12, "spin_orbit_coupling_included": true, "bare_ionisation_energy_eV": 6.5, "bare_electron_affinity_eV": 3.21}, "film": {"formula": "WN", "space_group": "P-6m2", "lattice_lengths_A": [2.845, 2.845, 2.888], "face": "(0001)", "cells_in_the_ending": 1, "outer_planes_before_relaxing": "W, N at 1.4 Å, W at 2.9 Å", "on_the_relaxed_bare_face": "each element's outermost atom lies at a depth of 0.0 Å for W and 1.4 Å for N", "note": "The lattice lengths are the unstrained crystal's, and the bare levels the strained film's.", "bare_work_function_eV": 5.33}, "fit": "7 cells of WN(0001) on 2 of CuPN₂(110), with [10-10] along [1-11], in 48.3 Å² and 152 atoms; the film is strained by +2.3% and −3.9% in the plane and +0.7% along its normal", "values": {"electron_barrier_eV": 1.67, "hole_barrier_eV": 1.62, "work_of_separation_J_per_m2": 4.01, "shortest_distance_across_A": 1.98, "interface_dipole_eV": 0.45}, "standard_errors": {}, "definitions": {"electron_barrier_eV": "The substrate's conduction edge less the Fermi level.", "hole_barrier_eV": "The Fermi level less the substrate's valence edge.", "work_of_separation_J_per_m2": "The energy to part the interface into two relaxed slabs, with the film still strained.", "shortest_distance_across_A": "The shortest distance between an atom of the substrate and one of the film.", "interface_dipole_eV": "How far joining raises the film's levels against the substrate's, from where a common vacuum level puts them."}, "search": ["the learned potential PET-MAD, with D3's dispersion, relaxed 32 placings of 2 pairs of endings, and has a work of separation of 3.84 J/m² for this one", "CuPN₂ ends, before relaxing and in one cell of its face, in CuPN, N at 0.5 Å, CuPN at 1.8 Å, N at 2.1 Å", "WN ends, before relaxing and in one cell of its face, in W, N at 1.4 Å, W at 2.9 Å"], "other_endings": [], "bonding": "shortest distance across 1.98 Å (W–N, the film's atom first); contacts within 1.17 times their covalent radii and 0.7 Å of both atoms' shortest: W–N 14.5 per nm² at 1.98–2.41 Å, W–P 10.4 per nm² at 2.32–2.91 Å, W–Cu 10.4 per nm² at 2.48–2.76 Å", "structure": {"cell_A": [[4.96, 0.0, 0.0], [-1.934, 9.729, 0.0], [0.0, 0.0, 43.2]], "symbols": "N Cu P N N Cu P N N Cu P N N Cu P N N Cu P N N Cu P N N Cu P N N Cu P N N Cu P N N Cu P N N Cu P N N Cu P N N Cu P N N Cu P N N Cu P N N Cu P N N Cu P N N Cu P N N Cu P N N Cu P N N Cu P N N Cu P N N Cu P N N Cu P N N W N W N W N W N W N W N W N W N W N W N W N W N W N W N W N W N W N W N W N W N W N W N W N W N W N W N W N W", "substrate_atoms": 96, "positions_from_the_learned_potential_A": [[1.18, 3.25, 6.82], [-0.23, 2.08, 7.11], [1.59, 4.46, 7.68], [4.01, 0.34, 7.59], [1.55, 0.5, 8.62], [2.03, 2.5, 8.62], [3.98, 4.86, 8.89], [3.9, 3.24, 9.16], [4.37, 0.81, 10.21], [1.51, 4.85, 10.44], [-0.48, 2.44, 10.45], [1.1, 2.83, 10.69], [3.57, 2.84, 11.77], [-0.97, 4.86, 12.01], [2.0, 2.43, 12.01], [1.91, 0.81, 12.27], [1.42, 3.25, 13.31], [-0.48, 2.43, 13.58], [1.51, 4.86, 13.58], [4.05, 0.4, 13.85], [1.57, 0.4, 14.89], [2.0, 2.43, 15.15], [-0.97, 4.86, 15.15], [3.9, 3.25, 15.42], [4.39, 0.81, 16.46], [1.51, 4.86, 16.73], [-0.48, 2.43, 16.73], [1.09, 2.83, 16.99], [3.57, 2.83, 18.03], [-0.97, 4.86, 18.3], [2.0, 2.43, 18.3], [1.91, 0.81, 18.57], [1.42, 3.25, 19.61], [4.47, 2.45, 19.87], [1.53, 4.87, 19.87], [4.06, 0.4, 20.11], [1.57, 0.43, 21.18], [1.87, 2.44, 21.46], [-0.94, 4.88, 21.42], [3.76, 3.26, 21.65], [4.31, 0.82, 22.68], [1.64, 5.05, 23.29], [4.31, 2.45, 22.95], [0.89, 2.94, 23.19], [3.36, 2.79, 24.25], [4.7, 0.07, 24.5], [1.73, 2.51, 24.58], [1.62, 0.86, 24.82], [0.21, 8.11, 6.82], [-1.2, 6.94, 7.11], [0.62, 9.32, 7.68], [3.05, 5.21, 7.59], [0.58, 5.37, 8.62], [1.07, 7.37, 8.62], [3.02, 9.72, 8.89], [2.93, 8.1, 9.16], [3.4, 5.68, 10.21], [0.54, 9.71, 10.44], [-1.45, 7.3, 10.45], [0.13, 7.69, 10.69], [2.61, 7.71, 11.77], [-1.93, 9.73, 12.01], [1.03, 7.3, 12.01], [0.94, 5.68, 12.27], [0.46, 8.11, 13.31], [-1.45, 7.3, 13.58], [0.55, 9.73, 13.58], [3.08, 5.27, 13.85], [0.6, 5.27, 14.89], [1.03, 7.3, 15.15], [-1.93, 9.73, 15.15], [2.94, 8.11, 15.42], [3.42, 5.68, 16.46], [0.55, 9.73, 16.73], [-1.45, 7.3, 16.73], [0.12, 7.7, 16.99], [2.6, 7.7, 18.03], [-1.93, 9.73, 18.3], [1.03, 7.3, 18.3], [0.94, 5.68, 18.57], [0.46, 8.11, 19.61], [-1.44, 7.31, 19.86], [2.48, 0.0, 19.87], [3.1, 5.31, 20.13], [0.64, 5.24, 21.2], [1.12, 7.26, 21.41], [-1.93, 9.72, 21.42], [2.99, 8.1, 21.72], [3.56, 5.69, 22.78], [2.41, 0.08, 23.09], [-1.26, 7.33, 23.01], [0.3, 7.76, 23.18], [2.88, 7.73, 24.35], [-0.55, 4.79, 24.46], [1.18, 7.85, 24.65], [1.82, 5.18, 25.36], [4.01, 3.72, 36.38], [0.68, 3.77, 35.25], [3.98, 3.79, 33.71], [0.66, 3.82, 32.33], [3.97, 3.8, 30.91], [0.66, 3.81, 29.47], [4.04, 3.77, 28.08], [0.92, 3.76, 26.52], [3.85, 0.94, 36.38], [0.52, 0.99, 35.25], [3.82, 1.01, 33.71], [0.5, 1.04, 32.33], [3.82, 1.01, 30.91], [0.5, 1.02, 29.48], [3.85, 1.03, 28.04], [0.67, 1.04, 26.64], [1.45, 2.33, 36.38], [3.08, 2.38, 35.25], [1.42, 2.4, 33.71], [3.06, 2.43, 32.33], [1.42, 2.4, 30.92], [3.08, 2.41, 29.44], [1.44, 2.39, 28.15], [3.52, 2.47, 26.47], [1.76, 7.89, 36.38], [-1.57, 7.94, 35.25], [1.73, 7.96, 33.71], [-1.59, 7.99, 32.33], [1.73, 7.98, 30.89], [3.36, 7.98, 29.44], [1.76, 7.98, 27.96], [-1.58, 7.97, 26.5], [-0.64, 9.28, 36.38], [0.99, 9.33, 35.25], [-0.67, 9.35, 33.71], [0.97, 9.38, 32.33], [-0.67, 9.35, 30.9], [1.0, 9.36, 29.4], [-0.68, 9.31, 28.07], [0.93, 9.41, 26.44], [1.6, 5.11, 36.38], [3.23, 5.16, 35.25], [1.58, 5.18, 33.71], [3.22, 5.21, 32.33], [1.58, 5.2, 30.91], [3.24, 5.2, 29.48], [1.61, 5.17, 28.12], [3.3, 5.22, 26.71], [-0.8, 6.5, 36.38], [0.83, 6.55, 35.25], [-0.83, 6.57, 33.71], [0.82, 6.6, 32.33], [-0.82, 6.58, 30.9], [0.85, 6.62, 29.44], [-0.8, 6.62, 28.04], [0.82, 6.54, 26.54]], "relaxed_positions_A": [[1.18, 3.25, 6.82], [-0.23, 2.08, 7.11], [1.59, 4.46, 7.68], [4.01, 0.34, 7.59], [1.55, 0.5, 8.62], [2.03, 2.5, 8.62], [3.98, 4.86, 8.89], [3.9, 3.24, 9.16], [4.37, 0.81, 10.21], [1.51, 4.85, 10.44], [-0.48, 2.44, 10.45], [1.1, 2.83, 10.69], [3.57, 2.84, 11.77], [-0.97, 4.86, 12.01], [2.0, 2.43, 12.01], [1.91, 0.81, 12.27], [1.42, 3.25, 13.31], [-0.48, 2.43, 13.58], [1.51, 4.86, 13.58], [4.05, 0.4, 13.85], [1.57, 0.4, 14.89], [2.0, 2.43, 15.15], [-0.97, 4.86, 15.15], [3.9, 3.25, 15.42], [4.39, 0.81, 16.46], [1.51, 4.86, 16.73], [-0.48, 2.43, 16.73], [1.09, 2.83, 16.99], [3.57, 2.83, 18.03], [-0.97, 4.86, 18.3], [2.0, 2.43, 18.3], [1.91, 0.81, 18.57], [1.42, 3.25, 19.61], [4.47, 2.45, 19.88], [1.53, 4.87, 19.88], [4.05, 0.4, 20.13], [1.56, 0.42, 21.18], [1.86, 2.43, 21.47], [-0.95, 4.87, 21.44], [3.76, 3.27, 21.68], [4.3, 0.82, 22.72], [1.65, 5.05, 23.34], [4.31, 2.45, 22.99], [0.9, 2.94, 23.21], [3.36, 2.79, 24.3], [4.74, 0.05, 24.53], [1.72, 2.54, 24.61], [1.65, 0.87, 24.83], [0.21, 8.11, 6.82], [-1.2, 6.94, 7.11], [0.62, 9.32, 7.68], [3.05, 5.21, 7.59], [0.58, 5.37, 8.62], [1.07, 7.37, 8.62], [3.02, 9.72, 8.89], [2.93, 8.1, 9.16], [3.4, 5.68, 10.21], [0.54, 9.71, 10.44], [-1.45, 7.3, 10.45], [0.13, 7.69, 10.69], [2.61, 7.71, 11.77], [-1.93, 9.73, 12.01], [1.03, 7.3, 12.01], [0.94, 5.68, 12.27], [0.46, 8.11, 13.31], [-1.45, 7.3, 13.58], [0.55, 9.73, 13.58], [3.08, 5.27, 13.85], [0.6, 5.27, 14.89], [1.03, 7.3, 15.15], [-1.93, 9.73, 15.15], [2.94, 8.11, 15.42], [3.42, 5.68, 16.46], [0.55, 9.73, 16.73], [-1.45, 7.3, 16.73], [0.12, 7.7, 16.99], [2.6, 7.7, 18.03], [-1.93, 9.73, 18.3], [1.03, 7.3, 18.3], [0.94, 5.68, 18.57], [0.46, 8.11, 19.61], [-1.44, 7.31, 19.87], [2.47, 0.0, 19.88], [3.1, 5.3, 20.14], [0.64, 5.24, 21.2], [1.12, 7.24, 21.44], [-1.94, 9.72, 21.44], [2.99, 8.1, 21.73], [3.56, 5.69, 22.8], [2.39, 0.13, 23.1], [-1.26, 7.34, 23.02], [0.3, 7.79, 23.22], [2.86, 7.73, 24.36], [-0.51, 4.9, 24.52], [1.16, 7.81, 24.69], [1.89, 5.17, 25.39], [4.06, 3.71, 36.44], [0.74, 3.76, 35.3], [4.04, 3.78, 33.77], [0.72, 3.81, 32.39], [4.03, 3.77, 30.96], [0.73, 3.77, 29.52], [4.13, 3.72, 28.05], [0.94, 3.73, 26.54], [3.91, 0.93, 36.44], [0.58, 0.98, 35.3], [3.88, 1.0, 33.77], [0.56, 1.03, 32.39], [3.88, 0.99, 30.97], [0.57, 0.99, 29.52], [3.95, 0.99, 28.05], [0.72, 0.99, 26.66], [1.51, 2.32, 36.44], [3.14, 2.37, 35.3], [1.48, 2.39, 33.77], [3.12, 2.42, 32.39], [1.49, 2.37, 30.98], [3.18, 2.39, 29.5], [1.52, 2.38, 28.18], [3.48, 2.43, 26.52], [1.82, 7.88, 36.44], [-1.51, 7.93, 35.3], [1.79, 7.95, 33.77], [-1.53, 7.98, 32.39], [1.8, 7.95, 30.95], [3.44, 7.94, 29.48], [1.84, 7.94, 28.01], [-1.57, 7.97, 26.54], [-0.58, 9.27, 36.44], [1.05, 9.32, 35.3], [-0.61, 9.34, 33.77], [1.03, 9.37, 32.39], [-0.61, 9.33, 31.0], [1.11, 9.36, 29.44], [-0.58, 9.28, 28.11], [0.99, 9.37, 26.47], [1.66, 5.1, 36.44], [3.29, 5.15, 35.3], [1.64, 5.17, 33.77], [3.28, 5.2, 32.39], [1.65, 5.17, 30.98], [3.31, 5.17, 29.5], [1.66, 5.14, 28.18], [3.35, 5.19, 26.72], [-0.74, 6.49, 36.44], [0.89, 6.54, 35.3], [-0.77, 6.56, 33.77], [0.87, 6.59, 32.39], [-0.77, 6.55, 30.97], [0.91, 6.6, 29.51], [-0.74, 6.57, 28.08], [0.86, 6.5, 26.57]], "largest_force_eV_per_A": 0.056}, "notes_on_the_results": {"warnings": ["The crystals have begun to react or mix, and the values include that. These atoms have lost at least half of their shortest bonds to their own crystal, and are bonded to the other: 1 N of CuPN₂ (from P to W)."]}, "run_times": ["structure search with the learned potential PET-MAD and D3 (152 atoms): 355 s on 16 vCPUs (Intel Xeon).", "r²SCAN+rVV10 potentials and edges of a bulk crystal in our DFT code (8 atoms): 6 s on 16 vCPUs (AMD EPYC).", "HSE06 band edges of a bulk crystal in our DFT code (8 atoms): 8 s on 16 vCPUs (AMD EPYC).", "r²SCAN+rVV10 relaxation of a slab in our DFT code, 3 runs (56 to 152 atoms): 58 to 888 s each on 16 vCPUs (Intel Xeon).", "r²SCAN+rVV10 single point of a slab in our DFT code, 3 runs (56 to 152 atoms): 63 to 792 s each on 16 vCPUs (Intel Xeon)."]}